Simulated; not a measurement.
{"series": "Pairs of Fe on a site of Ga with a defect on a site of O in β-Ga2O3, at the charge -1", "what_changes": "the partner", "about": "These values are gathered from the members' own records, and the series may have further members that aren't given here. A pair of members is compared in the methods that have both. The methods disagree on it if two put it in opposite orders, each by more than any stated margin, and it's otherwise too close to tell if one is within that margin. Signs are counted likewise. A percentage is null where the mean size is within the margin. Agreement between methods doesn't show that they're right.", "quantities": [{"quantity": "the relaxation volume with the Fermi level tied to the valence band's edge, in Å³", "methods_and_checks": ["Plane-wave PAW DFT, from supercells' stresses, with each method on its own lattice. Against measurements, and as a share of their mean size, HSE06 missed the volumes of 12 dopants in Si, Ge, GaAs and diamond by 20% on average, the pressure shifts of 16 levels in Si, Ge, GaAs and InP by 19%, and the traceless dipoles of 6 defects in Si and diamond by 26%, with every clear sign right. Most of those levels' shifts are largely the band's own. No other host was checked, and so no oxide or nitride."], "members": [{"member": "C on a site of O", "HSE06": 7.1, "DD-r²SCAN": 7.1, "r²SCAN": 7.1}, {"member": "S on a site of O", "HSE06": 15.3, "DD-r²SCAN": 15.4, "r²SCAN": 15.4}], "agreement": {"margin": 0.7, "all methods": {"on_each_member's_sign": {"agree": 2, "disagree": 0}, "on_each_pair's_order": {"agree": 1, "disagree": 0}}, "DD-r²SCAN against HSE06": {"on_each_member's_sign": {"agree": 2, "disagree": 0}, "on_each_pair's_order": {"agree": 1, "disagree": 0}, "mean_difference": 0.05, "mean_absolute_difference_as_percent_of_the_mean_size": 0.4, "mean_absolute_difference_in_changes_between_members_as_percent_of_their_mean_size": 1.2}, "r²SCAN against HSE06": {"on_each_member's_sign": {"agree": 2, "disagree": 0}, "on_each_pair's_order": {"agree": 1, "disagree": 0}, "mean_difference": 0.05, "mean_absolute_difference_as_percent_of_the_mean_size": 0.4, "mean_absolute_difference_in_changes_between_members_as_percent_of_their_mean_size": 1.2}}}]}